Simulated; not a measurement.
{"formula": "Sr3Au3Zn2", "space_group": "Cmcm", "property": "plasma frequency and Fermi velocity", "method": {"name": "r²SCAN", "program": "The DFT code and BoltzTraP2 26.3.1", "known_error": "In our tests on 28 metals, its plasma frequencies missed the measured ones by 13% in the median and were mostly too high, most of all in the magnets Fe and FeSn, at 1.7 and 2.6 times the measured."}, "notes": ["BoltzTraP2 interpolated the bands from 4940 irreducible k-points. The sums over the Fermi surface are at 300 K, without spin–orbit coupling. The plasma frequency is Drude's, unscreened. All electrons are taken to have one mean free path λ, which isn't calculated. Correlations that make electrons heavier are left out."], "caution": "The crystal's structure or ground state is in some doubt; see the notes after the results.", "values": {"plasma_frequency_eV": 3.23, "rms_fermi_velocity_1e5_m_per_s": 4.17, "resistivity_times_mean_free_path_1e-16_ohm_m2": 21.9, "lowest_plasma_frequency_eV": 2.49, "highest_plasma_frequency_eV": 3.74, "resistivity_times_mean_free_path_along_best_axis_1e-16_ohm_m2": 16.9, "resistivity_times_mean_free_path_along_worst_axis_1e-16_ohm_m2": 31.9}, "structure": {"cell": {"a": 4.591, "b": 11.319, "c": 15.585}, "sites": [["Sr", "4c", 0, 0.1232, 0.25], ["Sr", "8f", 0, 0.4108, 0.1044], ["Au", "4c", 0, 0.8224, 0.25], ["Au", "8f", 0, 0.1216, 0.0416], ["Zn", "8f", 0, 0.2902, 0.5954]], "relaxed_in": "r²SCAN", "starting_structure": "a guess, made by putting other elements into a known structure and scaling its cell"}, "ground_state": {"method": "r²SCAN", "program": "dft", "energy_above_hull_meV_per_atom": 15, "magnetic_order": "none"}, "notes_on_the_results": {"notes": ["The plasma frequency is 3.74 eV along a, 3.32 along c and 2.49 along b, with a root mean square of 3.23. On their own k-mesh, these sums have 0.58 states per eV and atom at the Fermi level.", "The resistivity times λ is 16.9 × 10⁻¹⁶ Ω m² along a, 21.5 along c and 31.9 along b, with a harmonic mean of 21.9.", "The remaining notes are on the crystal's structure and ground state.", "The crystal's relaxation moved far from the starting structure."]}, "run_times": {"this_property": ["r²SCAN single point with band energies, 17 runs (16 atoms, 120 k-points): from 22 s (bands at 96 k-points) to 2.2 min (bands at 320 k-points) on 16 vCPUs, summing to 21 min.", "BoltzTraP2, band interpolation and Boltzmann transport, 5 runs (16 atoms, 8 bands): from 2 s (50 irreducible k-points) to 18 s (1,725 irreducible k-points) on 4 vCPUs (AMD EPYC), summing to 30 s.", "BoltzTraP2, band interpolation and Boltzmann transport (16 atoms, 8 bands, 4,940 irreducible k-points): 95 s on 32 vCPUs (Intel Xeon).", "Together these used 6.5 vCPU-hours."]}}